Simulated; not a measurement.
{"formula": "Ba3LaYS6", "space_group": "R-3c", "property": "band gap", "method": {"name": "HSE06, without phonons or spin–orbit coupling, but for the values that name the coupling", "program": "dft", "known_error": "In our tests on 150 semiconductors to which it gave 1 to 4 eV, HSE06 missed the measured gap by 0.3 eV on average, and was up to about 1 eV too narrow in ionic ones."}, "notes": ["HSE06's band edges were sought on its k-mesh, at points where the ground state's bands lie at or near their edges, and where its own levels pointed to a narrower gap. So a place that symmetry doesn't fix is usually taken from those bands, and is only rough.", "Coordinates of k are in the reciprocal axes of the conventional cell."], "structure": {"cell": {"a": 12.216, "c": 14.467}, "sites": [["Ba", "18e", 0.3756, 0, 0.25], ["La", "6a", 0, 0, 0.25], ["Y", "6b", 0, 0, 0], ["S", "36f", 0.0242, 0.1864, 0.3855]], "relaxed_in": "r²SCAN+rVV10", "starting_structure": "a guess, made by putting other elements into another crystal's structure, and relaxing or resizing it with learned potentials"}, "values": {"band_gap_eV": 3.12, "gap_type": "indirect, but nearly direct", "valence_top_at": "Γ", "conduction_bottom_at": "near k = (0.28, 0.28, 0)", "least_direct_gap_eV": 3.15, "least_direct_gap_at": "near k = (0.28, 0.28, 0)", "band_gap_with_spin_orbit_eV": 3.08}, "ground_state": {"method": "r²SCAN+rVV10", "program": "dft", "energy_above_hull_meV_per_atom": 0, "band_gap_eV": 2.56, "magnetic_order": "none"}, "notes_on_the_results": {"notes": ["At their nearest, the two edges' k-points lie 0.29 Å⁻¹ apart.", "The gap with spin–orbit coupling is HSE06's, less the 0.04 eV that the coupling takes from the gap in r²SCAN on this structure."]}, "run_times": {"this_property": ["HSE06 single point with band energies (22 atoms, 3×3×3 k-mesh, bands at 4 k-points): 44 s on 16 vCPUs (AMD EPYC).", "r²SCAN single point, 2 runs (22 atoms): 13 s (3×3×3 k-mesh) and 21 s (80 k-points) on 4 vCPUs (AMD EPYC).", "r²SCAN single point with band energies, 2 runs (22 atoms, 3×3×3 k-mesh): 9 s (bands at 15 k-points) and 15 s (bands at 28 k-points) on 16 vCPUs (AMD EPYC).", "r²SCAN+SOC single point with band energies (22 atoms, 3×3×3 k-mesh, with a search for the band edges over many further k-points): 19 s on 16 vCPUs (AMD EPYC).", "Together these used 25 vCPU-minutes.", "Of these, the runs added for a study of the band edges with spin–orbit coupling (methods run: r²SCAN, r²SCAN+SOC) used 14 vCPU-minutes.", "A calculation may also rest on runs that weren't added for it."]}}